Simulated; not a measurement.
{"formula": "Ba3In2MoO9", "space_group": "Immm", "property": "Bader charges", "method": {"name": "r²SCAN, with Bader's analysis of the density", "program": "our DFT code", "known_error": "In our tests on over 100 crystals, our DFT code's and VASP's mean charges of an element differed by 0.01 e in the median, and by about 0.3 e at most, in perchlorates, where our DFT code's match a calculation with all the electrons."}, "notes": ["Sites are numbered by element in the order of the structure's list, and are given only where an element's atoms differ by 0.05 e or more.", "A Bader charge is not an oxidation state: in a salt it's usually smaller, and in an alloy it also counts how the atoms share the space.", "Our own script averages the atoms' charges, and gives any maximum of the density on a bond between two like atoms of a non-metal or metalloid to those atoms.", "The remaining notes are on the crystal's structure and ground state.", "The gap in r²SCAN is typically 20 to 30% too narrow, by our tests."], "caution": "The crystal's structure or ground state is in some doubt; see the notes after the results.", "structure": {"cell": {"a": 5.889, "b": 8.325, "c": 17.669}, "sites": [["Ba", "4g", 0, 0.2345, 0], ["Ba", "8l", 0, 0.2583, 0.3375], ["In", "2b", 0, 0.5, 0.5], ["In", "2c", 0.5, 0.5, 0], ["In", "4i", 0, 0, 0.1702], ["Mo", "4j", 0.5, 0, 0.3335], ["O", "4h", 0, 0.2424, 0.5], ["O", "8l", 0, 0.2696, 0.1715], ["O", "8m", 0.2495, 0, 0.0872], ["O", "8m", 0.2631, 0, 0.2564], ["O", "8m", 0.2718, 0, 0.4096]], "relaxed_in": "r²SCAN", "starting_structure": "a guess, made by putting other elements into another crystal's structure, and relaxing or resizing it with learned potentials"}, "values": {"mean_charges_e": {"Ba": 1.6, "In": 1.97, "Mo": 2.86, "O": -1.29}, "charges_of_unlike_sites_e": {"O1": -1.37, "O2": -1.24, "O3": -1.38, "O4": -1.26, "O5": -1.23}, "mean_basin_volumes_Å3": {"Ba": 22.3, "In": 11.1, "Mo": 8.3, "O": 13.2}}, "ground_state": {"method": "r²SCAN", "program": "our DFT code", "energy_above_hull_meV_per_atom": 0, "magnetic_order": "none"}, "notes_on_the_results": {"notes": ["The remaining notes are on the crystal's structure and ground state.", "Learned potentials relaxed some other structures of this formula and put them higher, and DFT didn't calculate them, so one may still be lower."]}, "run_times": {"this_property": ["Our DFT code, r²SCAN single point with Bader charges (30 atoms, 120 k-points): 21 s on 16 vCPUs (AMD EPYC)."]}}